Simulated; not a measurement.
{"material": "amorphous As₂₆Se₇₄", "family": "chalcogenide glasses", "design": {"Ge": 0, "As": 26, "Sb": 0, "Si": 0, "Ga": 0, "chalcogens": {"Se": 100}}, "nominal_atomic_percent": {"As": 26, "Se": 74.0}, "method": "One small cell of this glass, which a learned potential quenched from the melt. r²SCAN-D3 in the DFT code relaxed the atoms without spin, in a cell whose volume the potential had set, and HSE06 was run on the result. A gap lies between a cell's highest filled and lowest empty levels at Γ. The gap without tail states leaves about four orbitals per hundred atoms out of each band. The formation energy is from the elements' crystals, with no correction. The quench is many orders of magnitude faster than any real melt's, and the glass has no hydrogen or pores, so a deposited film may be denser or lighter. This composition may crystallise or unmix when it is really melted. In tests r²SCAN-D3 lowered the potential's resting cells by 20 to 75 meV/atom, so the potential's structures are approximate.", "check_against_measurements": "None of these values has been checked against measurements.", "atoms_in_the_cell": {"As": 20, "Se": 57}, "shows_crystalline_order": false, "formation_energy_ev_per_atom": 0.036, "r2scan_gap_ev": 0.649, "r2scan_gap_without_tail_states_ev": 1.476, "hse06_gap_ev": 1.034, "hse06_gap_without_tail_states_ev": 2.009, "relaxation": {"converged": true, "steps": 20, "energy_change_ev": -3.562, "largest_force_left_ev_per_angstrom": 0.06}, "structure_from_the_learned_potential": {"cubic_cell_side_angstrom": 13.326, "positions_angstrom": {"As": [[5.893, 9.262, 0.127], [4.999, 10.417, 5.107], [4.439, 9.362, 8.261], [2.191, 8.259, 0.378], [0.378, 13.127, 11.181], [4.591, 5.192, 0.115], [8.328, 12.819, 2.247], [8.718, 1.985, 4.668], [0.849, 5.012, 9.79], [2.053, 13.256, 4.791], [0.103, 2.597, 3.011], [13.019, 8.118, 8.976], [3.189, 3.621, 5.689], [10.679, 5.013, 4.584], [10.309, 8.005, 2.418], [12.695, 10.585, 0.272], [11.493, 8.834, 12.275], [7.409, 1.166, 12.416], [1.354, 10.579, 2.975], [5.515, 3.651, 2.875]], "Se": [[8.76, 13.238, 10.793], [10.636, 5.172, 10.369], [4.556, 5.839, 2.438], [4.623, 8.262, 6.125], [5.217, 0.272, 9.862], [8.333, 5.622, 4.446], [2.055, 0.466, 8.105], [4.01, 1.748, 8.476], [5.896, 11.069, 11.824], [1.6, 7.28, 10.193], [0.674, 8.095, 6.775], [9.829, 13.269, 4.076], [1.343, 1.066, 13.047], [4.71, 11.524, 7.233], [2.129, 5.579, 4.751], [5.207, 2.892, 0.591], [9.019, 4.309, 11.875], [5.4, 4.571, 5.988], [11.118, 3.423, 2.825], [11.695, 12.256, 12.182], [7.718, 10.157, 2.849], [9.893, 8.438, 7.635], [3.499, 2.53, 3.575], [13.096, 0.732, 4.522], [6.694, 0.859, 5.378], [6.013, 12.745, 0.17], [0.299, 10.458, 9.217], [9.029, 1.452, 0.816], [2.634, 3.862, 10.989], [11.677, 7.139, 0.623], [4.175, 8.034, 12.267], [9.509, 2.268, 6.957], [3.141, 8.982, 2.513], [7.398, 0.406, 8.921], [7.761, 7.558, 8.04], [7.891, 8.096, 12.651], [11.221, 3.916, 6.749], [12.312, 1.465, 10.092], [2.214, 4.735, 13.109], [1.578, 10.341, 12.642], [12.737, 1.605, 0.888], [6.69, 9.269, 9.27], [11.9, 11.367, 7.92], [0.357, 2.096, 8.277], [7.45, 10.3, 5.131], [9.396, 9.913, 12.842], [8.556, 6.287, 2.214], [1.428, 10.946, 5.361], [0.537, 5.772, 6.47], [6.181, 0.28, 3.155], [11.786, 7.123, 4.107], [9.931, 10.462, 8.844], [2.529, 12.619, 2.512], [4.96, 5.452, 8.142], [12.598, 4.917, 11.629], [6.196, 3.934, 9.462], [7.074, 5.4, 11.104]]}}, "structure_relaxed_by_dft": {"cubic_cell_side_angstrom": 13.326, "positions_angstrom": {"As": [[5.75, 9.408, 0.77], [5.662, 10.435, 4.416], [4.26, 9.734, 7.389], [1.77, 8.248, 0.682], [13.312, 13.058, 11.216], [4.182, 5.163, 0.051], [8.477, 12.961, 1.645], [9.218, 2.031, 4.136], [0.874, 4.858, 10.048], [2.327, 13.239, 5.014], [0.543, 2.383, 2.892], [0.354, 7.847, 8.806], [3.526, 3.41, 5.861], [11.018, 4.99, 4.333], [10.518, 8.213, 2.735], [12.028, 10.614, 0.475], [11.239, 8.791, 12.307], [6.906, 1.534, 12.181], [1.131, 10.799, 3.118], [5.773, 3.496, 2.55]], "Se": [[8.36, 0.192, 10.833], [10.642, 5.682, 9.962], [4.999, 5.808, 2.231], [5.178, 8.387, 5.66], [4.791, 12.973, 9.907], [8.734, 5.62, 4.749], [1.893, 0.194, 8.239], [3.666, 1.615, 9.144], [5.942, 11.067, 12.356], [2.062, 6.951, 10.239], [1.585, 7.917, 6.729], [10.229, 13.3, 3.251], [1.144, 0.659, 13.139], [5.264, 11.759, 6.399], [2.062, 4.917, 4.649], [4.711, 2.786, 0.551], [9.279, 4.198, 11.4], [5.576, 4.599, 6.192], [11.732, 3.402, 2.353], [11.28, 12.369, 12.271], [8.346, 10.485, 2.113], [8.871, 9.578, 7.557], [3.908, 2.403, 3.736], [0.078, 1.005, 4.793], [7.337, 0.95, 5.123], [5.55, 13.068, 0.193], [0.509, 10.128, 9.482], [8.557, 2.262, 0.311], [2.073, 3.579, 11.679], [11.372, 7.17, 0.711], [3.895, 8.208, 12.855], [10.073, 2.205, 6.376], [2.423, 8.764, 2.963], [6.92, 12.954, 8.983], [7.596, 8.037, 8.709], [7.491, 7.968, 13.068], [11.632, 4.083, 6.425], [12.272, 1.642, 10.223], [1.787, 4.808, 0.355], [1.096, 10.548, 0.02], [12.617, 1.046, 1.23], [5.62, 9.133, 9.341], [12.208, 11.017, 8.014], [0.011, 1.453, 8.031], [8.062, 10.344, 4.433], [8.917, 9.665, 12.199], [8.586, 6.671, 2.687], [1.422, 11.064, 5.554], [0.856, 5.638, 6.504], [6.503, 0.259, 2.977], [12.027, 7.139, 4.302], [10.098, 11.039, 9.02], [2.747, 12.548, 2.73], [4.874, 5.256, 8.34], [12.39, 5.496, 11.502], [5.848, 3.722, 9.828], [7.174, 5.114, 11.277]]}}, "run_times": ["a learned potential's quench at 0.5 K/ps in LAMMPS, 4 melts to a run, 4 runs (400 atoms): 5,289 to 5,653 s each on 4 vCPUs (AMD EPYC).", "a learned potential's quench of 6 small cells in LAMMPS (78 atoms): 185 s on 4 vCPUs (AMD EPYC).", "r²SCAN-D3 relaxation, 6 runs (77 to 78 atoms): 193 to 483 s each on 16 vCPUs (AMD EPYC, Intel Xeon).", "r²SCAN-D3 single point, 6 runs (77 to 78 atoms): 11 to 16 s each on 16 vCPUs (AMD EPYC, Intel Xeon).", "HSE06 single point, 6 runs (77 to 78 atoms): 29 to 44 s each on 16 vCPUs (AMD EPYC, Intel Xeon)."]}